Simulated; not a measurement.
{"property": "ideal tensile strength", "host": "TiSi2", "host_structure": "C40", "load": "tension along [2 -1 -1 0]", "series": ["Ideal strengths of C40 TiSi2", "The ideal strength of C40 crystals in tension along [2 -1 -1 0]"], "definition": "The crystal is stretched along [2 -1 -1 0], which is z, with its atoms and the other five stresses relaxed. The x axis is along [0 0 0 1]. The ideal strength is the first peak of the true stress against the engineering strain, along a path that keeps the cell's periodicity and the symmetry that the load leaves. It is an upper bound for a crystal with no defects, and real ones usually fail far below it.", "method": "r²SCAN, PBEsol and RPBE each relaxed the crystal and followed its own path, in VASP 6.6.1 (a patched build), in a cell of 9 atoms with 972 k-points and Methfessel–Paxton smearing of 0.2 eV. All values are from plane waves to 600 eV and the PAW datasets Ti_sv_GW and Si. Stresses were corrected for the basis's Pulay stress. An optimiser of ours relaxed whatever the load's symmetry leaves free, until what was left should change the stress by about 1% or 0.02 GPa, though a point, even the peak, can be some 6% high where the crystal is about to give way. The highest point was then nudged, within that symmetry, and relaxed again more tightly. A fall of under 2% or 0.12 GPa isn't counted as a peak. The peak is the highest calculated point, so its strain can be off by half a step, and its stress can be about 2% low. The runs had no spin, and at the highest stress a start from parallel moments found no lower state. r²SCAN's path was tested near its highest stress, and further back if it was unstable there. The test took the phonons by finite displacements (Phonopy), at the 2 wavevectors of a supercell of 18 atoms with 192 k-points, and long waves in every direction from the elastic constants under that stress. It misses instabilities at other wavevectors, and any that has healed by that strain. Wavevectors are in the conventional cell's reciprocal vectors. There is no spin–orbit coupling, zero-point motion or temperature.", "known_errors": "On the cases calculated so far, the main method missed its check against published measurements, most of them taken from abstracts or at second hand: the limit in tension should be at least the strength of the best whiskers, nanowires and sheets, and was 2.4 times that at the median of 31 axes. But it was over 10% below in 5, mostly fcc metals along [1 1 0], whose measurements are themselves doubtful. Over all, the order was right in 84% of the pairs whose measurements differ by over 30%. In a sample of cases, a finer k-mesh with less smearing moved most peaks by under 1%, but several metals' by up to 7%. Where a curve pauses, the mesh can also decide whether that pause counts as the first peak, and so change the value severalfold. Single points in a second code, our DFT code, on the same structures gave most peak stresses within 2%, and all over 1 GPa within 6%. A metal's first slope is less certain than its peak. ", "peak_stress_GPa": {"r2SCAN": 24.6, "PBEsol": 26.7, "RPBE": 22.5}, "agreement": "The methods span 4.2 GPa, or 17% of their mean size.", "strain_at_the_peak_percent": {"r2SCAN": 15.0, "PBEsol": 16.1, "RPBE": 15.0}, "how_the_path_ends": {"r2SCAN, PBEsol and RPBE": "The stress passes through a smooth peak."}, "earlier_instability": "In r²SCAN no tested phonon or long wave is clearly unstable at a strain of 12.5%, where the stress is 99% of its highest.", "peak_stress_over_modulus_under_this_load_r2SCAN": 0.076, "unstrained_crystal": {"space_group": "P6_222 (180)", "conventional_cell_to_which_the_indices_refer": {"r2SCAN": {"a_ang": 4.706, "c_ang": 6.559, "gamma": 120.0}, "PBEsol": {"a_ang": 4.687, "c_ang": 6.544, "gamma": 120.0}, "RPBE": {"a_ang": 4.756, "c_ang": 6.626, "gamma": 120.0}}, "modulus_under_this_load_from_the_elastic_constants_r2SCAN_GPa": 325, "the_same_from_a_parabola_through_the_path's_first_three_points_r2SCAN_GPa": 325, "structure_r2SCAN": {"cell_ang": [[0.0, 0.0, 4.706], [0.0, -4.076, -2.353], [6.559, 0.0, 0.0]], "atoms_ang": ["Ti 3.280 0.000 2.353", "Ti 1.093 -2.038 -1.177", "Ti 5.466 -2.038 1.177", "Si 3.280 -1.317 0.000", "Si 1.093 -3.418 1.213", "Si 5.466 -3.418 -1.213", "Si 3.280 -2.759 2.353", "Si 1.093 -0.658 1.140", "Si 5.466 -0.658 3.566"]}}, "path_r2SCAN": {"columns": ["strain_percent", "stress_GPa", "energy_meV_per_atom", "volume_change_percent", "strain_along_x_percent", "strain_along_y_percent", "the_Si–Si_bond_that_stretches_most_ang"], "rows": ["0.0 | 0.0 | 0.0 | 0.0 | 0.0 | 0.0 | 2.76", "1.0 | 3.15 | 1.4 | 0.8 | -0.1 | -0.1 | 2.785", "2.5 | 7.47 | 8.4 | 2.0 | -0.2 | -0.3 | 2.825", "5.0 | 13.7 | 31.6 | 4.0 | -0.5 | -0.4 | 2.894", "7.5 | 18.5 | 66.6 | 6.1 | -0.7 | -0.6 | 2.967", "10.0 | 22.1 | 110.5 | 8.1 | -1.0 | -0.7 | 3.05", "12.5 | 24.3 | 160.4 | 10.1 | -1.3 | -0.9 | 3.149", "15.0 | 24.6 | 212.6 | 11.8 | -1.8 | -1.0 | 3.296", "17.5 | 24.0 | 264.3 | 13.6 | -2.3 | -1.0 | 3.451"]}, "tests_of_stability_r2SCAN": {"columns": ["strain_percent", "lowest_phonon", "stiffness_of_the_softest_long_wave_GPa"], "rows": ["12.5 | 1.57 THz at q = (0, 0, 0.5) | 39.7"]}, "path_PBEsol_strain_percent_and_stress_GPa": "0.0 0.0; 1.0 3.16; 2.5 7.54; 5.0 13.8; 7.5 18.8; 10.0 22.6; 12.5 25.2; 15.0 26.6; 16.1 26.7; 17.5 26.5; 20.0 25.8", "path_RPBE_strain_percent_and_stress_GPa": "0.0 -0.01; 1.0 2.82; 2.5 6.71; 5.0 12.3; 7.5 16.6; 10.0 19.9; 12.5 22.0; 15.0 22.5; 17.5 22.0", "at_the_highest_stress_r2SCAN": {"space_group": "C222 (21)", "stresses_xx_yy_zz_yz_xz_xy_GPa_tension_positive": [-0.04, 0.02, 24.6, 0.0, 0.0, 0.0], "bonds_in_the_cell_with_their_lengths_unstrained_and_here_ang": ["2 Si–Si: 2.76 to 3.30", "4 Ti–Si: 2.76 to 3.18", "4 Ti–Si: 2.70 to 3.03", "2 Si–Si: 2.76 to 3.01", "4 Ti–Si: 2.70 to 2.89", "4 Ti–Si: 2.59 to 2.69", "1 Si–Si: 2.63 to 2.72", "4 more sets", "6 Si–Si: 2.55 to 2.54", "4 Ti–Si: 2.70 to 2.67", "2 Ti–Si: 2.76 to 2.68"], "structure": {"cell_ang": [[0.0, 0.0, 5.412], [0.0, -4.037, -2.706], [6.44, 0.0, 0.0]], "atoms_ang": ["Ti 3.220 0.000 2.706", "Ti 1.123 -2.018 -1.353", "Ti 5.317 -2.018 1.353", "Si 3.220 -1.359 0.000", "Si 1.092 -3.389 1.515", "Si 5.348 -3.389 -1.515", "Si 3.220 -2.678 2.706", "Si 1.092 -0.648 1.191", "Si 5.348 -0.648 4.221"]}}, "run_times": ["r²SCAN relaxation of the crystal, in VASP (9 atoms): 406 s on 32 vCPUs (Intel Xeon).", "r²SCAN relaxations along the path, in VASP, 2 runs (9 atoms): 488 to 1,262 s each on 32 vCPUs (AMD EPYC).", "r²SCAN single point at the peak, and a trial of moments, in VASP (9 atoms): 555 s on 32 vCPUs (Intel Xeon).", "r²SCAN phonons and stiffness of the unstrained crystal, in VASP (36 atoms): 4,955 s on 32 vCPUs (AMD EPYC).", "r²SCAN phonons and stiffness of the strained crystal, in VASP (18 atoms): 7,311 s on 32 vCPUs (AMD EPYC).", "PBEsol relaxation of the crystal, in VASP (9 atoms): 133 s on 32 vCPUs (AMD EPYC).", "PBEsol relaxations along the path, in VASP (9 atoms): 1,199 s on 32 vCPUs (AMD EPYC).", "RPBE relaxation of the crystal, in VASP (9 atoms): 125 s on 32 vCPUs (AMD EPYC).", "RPBE relaxations along the path, in VASP (9 atoms): 844 s on 32 vCPUs (AMD EPYC)."]}